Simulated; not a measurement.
{"material": "Pbam Bi₂Al₄O₉(100) on Pm-3m Ca₃PN(110)", "family": "junctions of semiconductors and insulators", "design": {"substrate": "Ca3PN", "film": "Bi2Al4O9", "fit": 1}, "method": "One abrupt interface between two stoichiometric slabs in vacuum, at 0 K, with the film strained to the substrate. Indices are on the axes of each space group's standard setting. Each crystal was relaxed beforehand in r²SCAN+rVV10 in VASP. The learned potential PET-MAD ranked its faces and endings, and with D3 chose the arrangement, and but for magnetic metals and some other magnets set the film's thinning and inner displacements and each slab's far face, which DFT holds as they are. r²SCAN+rVV10 in our DFT code (PAW, 480 eV, dipole correction) relaxed up to 6 Å on each side of the interface, and the same atoms of each slab alone, for up to three pairs of endings. The values are those of the pair with the highest work of separation less the cost of its two cuts, which is the potential's less what the bare slabs gain in DFT. Band edges are those of the unstrained bulk crystals in HSE06, plus any spin–orbit shift from r²SCAN in VASP, lined up by the atoms' potentials in each slab's middle, and followed to the interface along any field there.", "check_against_measurements": {"summary": "The valence offsets were compared with published measurements on 103 pairs, whatever face was measured, and the conduction offsets on 40, many of them derived from measured gaps. They were 0.91 and 0.93 eV off (root mean square). Half of the valence offsets were within 0.38 eV, but 19 missed by over 1 eV, and the worst by 3.9 eV. Sorted afterwards, those with a face that is said to be made neutral by a partly filled plane, or with a warning of a field, did no better than predicting no change, and those with a gap of over 6 eV were about 1.2 eV off. The work and the dipole are unchecked. About a fifth of the library was added after this comparison: most of its magnets, ordered alloys and semimetals, every crystal of over 24 atoms, and those with Pr, Nd or a noble gas.", "properties": {"valence offset": {"bar": "missed, with a mean error in a change of 0.92 eV, against a bar of 0.35 and 1.76 for predicting no change", "least_change_taken_as_resolved": "0.95 eV"}, "conduction offset": {"bar": "missed, with a mean error in a change of 0.70 eV, against a bar of 0.35 and 1.42 for predicting no change", "least_change_taken_as_resolved": "0.95 eV"}}}, "warnings": ["Only those faces of Bi₂Al₄O₉ that have small cells were tried, so it may have one of lower energy.", "Nothing tests how far the two crystals would react in time, or whether this interface could be grown. Other faces, endings or oxygen contents can give very different values."], "caution": "Some of these results are doubtful; see the notes after them.", "substrate": {"formula": "Ca3PN", "space_group": "Pm-3m", "lattice_lengths_A": [4.697, 4.697, 4.697], "face": "(110)", "cells_in_the_ending": 1, "outer_planes_before_relaxing": "Ca, CaPN at 1.7 Å (the cut goes through a plane of Ca₂, and leaves it partly filled, with Ca)", "on_the_relaxed_bare_face": "each element's outermost atom lies at a depth of 0.0 Å for Ca, 1.0 Å for N and 1.3 Å for P", "hse06_gap_eV": 1.62, "r2scan_rvv10_gap_without_spin_orbit_coupling_eV": 1.11, "spin_orbit_coupling_included": false, "bare_ionisation_energy_eV": 2.2, "bare_electron_affinity_eV": 0.58}, "film": {"formula": "Bi2Al4O9", "space_group": "Pbam", "lattice_lengths_A": [7.695, 8.102, 5.677], "face": "(100)", "cells_in_the_ending": 1, "outer_planes_before_relaxing": "Bi, AlO₄ at 1.5 Å, Al₂O at 2.6 Å", "on_the_relaxed_bare_face": "each element's outermost atom lies at a depth of 0.0 Å for Bi, 1.2 Å for O and 2.1 Å for Al", "note": "The lattice lengths are the unstrained crystal's, and the bare levels the strained film's.", "hse06_gap_eV": 3.86, "r2scan_rvv10_gap_without_spin_orbit_coupling_eV": 3.17, "spin_orbit_coupling_included": true, "bare_ionisation_energy_eV": 5.63, "bare_electron_affinity_eV": 1.77}, "fit": "2 cells of Bi₂Al₄O₉(100) on 3 of Ca₃PN(110), with [010] along [1-11], in 93.6 Å² and 255 atoms; the film is strained by +1.4% and +0.4% in the plane and −0.6% along its normal", "values": {"valence_offset_eV": -3.1, "conduction_offset_eV": -0.86, "work_of_separation_J_per_m2": 2.11, "shortest_distance_across_A": 2.09, "interface_dipole_eV": 0.33, "alignment": "staggered (type II), with the lower conduction edge in Bi₂Al₄O₉ and the higher valence edge in Ca₃PN"}, "standard_errors": {}, "definitions": {"valence_offset_eV": "The film's valence edge less the substrate's.", "conduction_offset_eV": "The film's conduction edge less the substrate's.", "work_of_separation_J_per_m2": "The energy to part the interface into two relaxed slabs, with the film still strained.", "shortest_distance_across_A": "The shortest distance between an atom of the substrate and one of the film.", "interface_dipole_eV": "How far joining raises the film's levels against the substrate's, from where a common vacuum level puts them."}, "search": ["the learned potential PET-MAD, with D3's dispersion, relaxed 32 placings, and has a work of separation of 2.14 J/m² for this one", "Ca₃PN ends, before relaxing and in one cell of its face, in Ca, CaPN at 1.7 Å (the cut goes through a plane of Ca₂, and leaves it partly filled, with Ca)", "Bi₂Al₄O₉ ends, before relaxing and in one cell of its face, in Bi, AlO₄ at 1.5 Å, Al₂O at 2.6 Å"], "other_endings": [], "bonding": "shortest distance across 2.09 Å (Bi–N, the film's atom first); contacts within 1.17 times their covalent radii and 0.7 Å of both atoms' shortest: Bi–N 2.1 per nm² at 2.09–2.31 Å, O–Ca 12.8 per nm² at 2.23–2.62 Å, Bi–P 2.1 per nm² at 2.75–2.88 Å, Al–Ca 3.2 per nm² at 2.86–2.95 Å", "structure": {"cell_A": [[4.697, 6.643, 0.0], [-9.395, 6.643, 0.0], [0.0, 0.0, 56.0]], "symbols": "Ca Ca P N Ca Ca Ca P N Ca Ca Ca P N Ca Ca Ca P N Ca Ca Ca P N Ca Ca Ca P N Ca Ca Ca P N Ca Ca Ca P N Ca Ca Ca P N Ca Ca Ca P N Ca Ca Ca P N Ca Ca Ca P N Ca Ca Ca P N Ca Ca Ca P N Ca Ca Ca P N Ca Ca Ca P N Ca Ca Ca P N Ca Ca Ca P N Ca Ca Ca P N Ca Ca Ca P N Ca Ca Ca P N Ca Bi Al O O O O Al Al O O O O O Al Bi Bi Al O O O O Al Al O O O O O Al Bi Bi Al O O O O Al Al O O O O O Al Bi Bi Al O O O O Al Al O O O O O Al Bi Bi Al O O O O Al Al O O O O O Al Bi Bi Al O O O O Al Al O O O O O Al Bi Bi Al O O O O Al Al O O O O O Al Bi Bi Al O O O O Al Al O O O O O Al Bi Bi Al O O O O Al Al O O O O O Al Bi Bi Al O O O O Al Al O O O O O Al Bi", "substrate_atoms": 105, "positions_from_the_learned_potential_A": [[-7.05, 5.43, 6.59], [-4.7, 9.73, 7.63], [-4.7, 6.52, 7.94], [-2.35, 10.11, 7.65], [-2.35, 8.06, 9.11], [-2.35, 11.34, 9.62], [-4.7, 6.69, 11.02], [-4.7, 9.92, 11.08], [-2.35, 6.62, 11.01], [-7.05, 4.98, 12.66], [-2.35, 8.3, 12.66], [-4.7, 9.96, 14.32], [-4.7, 6.64, 14.32], [-2.35, 9.96, 14.32], [-2.35, 8.3, 15.98], [-7.05, 4.98, 15.98], [-4.7, 6.64, 17.64], [-4.7, 9.96, 17.64], [-2.35, 6.64, 17.64], [-7.05, 4.98, 19.3], [-2.35, 8.3, 19.3], [-4.7, 9.96, 20.97], [-4.7, 6.64, 20.97], [-2.35, 9.96, 20.97], [-2.35, 8.3, 22.63], [-7.05, 4.98, 22.63], [-4.66, 6.83, 24.22], [-4.71, 9.98, 24.2], [-2.33, 6.66, 24.25], [-6.51, 4.73, 25.8], [-2.19, 8.13, 26.08], [-4.72, 10.27, 27.3], [-4.61, 6.84, 27.25], [-2.18, 9.98, 27.65], [-6.69, 5.5, 28.93], [2.34, 5.43, 6.59], [-0.0, 3.08, 7.63], [-4.7, 13.17, 7.94], [2.34, 3.47, 7.65], [-7.05, 8.06, 9.11], [2.35, 4.7, 9.62], [-0.0, 0.04, 11.02], [-0.01, 3.27, 11.08], [-7.05, 6.62, 11.01], [2.35, 4.98, 12.66], [-7.05, 8.3, 12.66], [0.0, 3.32, 14.32], [0.0, 0.0, 14.32], [2.35, 3.32, 14.32], [-7.05, 8.3, 15.98], [2.35, 4.98, 15.98], [0.0, 0.0, 17.64], [0.0, 3.32, 17.64], [-7.05, 6.64, 17.64], [2.35, 4.98, 19.3], [-7.05, 8.3, 19.3], [0.0, 3.32, 20.97], [0.0, 0.0, 20.97], [2.35, 3.32, 20.97], [-7.05, 8.3, 22.63], [2.35, 4.98, 22.63], [-4.71, 13.16, 24.34], [-0.01, 3.27, 24.12], [-7.03, 6.6, 24.36], [1.95, 4.77, 25.79], [-7.02, 8.13, 26.16], [-0.22, 2.82, 28.16], [4.45, 6.53, 27.28], [2.34, 3.44, 27.82], [-7.09, 9.13, 30.01], [-2.35, 5.43, 6.59], [-0.0, 9.73, 7.63], [-0.01, 6.52, 7.94], [-2.35, 3.47, 7.65], [2.35, 8.06, 9.11], [-2.35, 4.7, 9.62], [-0.0, 6.69, 11.02], [-0.01, 9.92, 11.08], [2.35, 6.62, 11.01], [-2.35, 4.98, 12.66], [-2.35, 1.66, 12.66], [0.0, 9.96, 14.32], [0.0, 6.64, 14.32], [-2.35, 3.32, 14.32], [-2.35, 1.66, 15.98], [-2.35, 4.98, 15.98], [0.0, 6.64, 17.64], [-4.7, 3.32, 17.64], [2.35, 6.64, 17.64], [-2.35, 4.98, 19.3], [-2.35, 1.66, 19.3], [-4.7, 3.32, 20.97], [0.0, 6.64, 20.97], [-2.35, 3.32, 20.97], [-2.35, 1.66, 22.63], [-2.35, 4.98, 22.63], [-0.01, 6.69, 24.15], [0.02, 9.94, 24.03], [2.3, 6.6, 24.26], [-2.44, 4.84, 25.84], [2.31, 8.25, 25.99], [0.73, 9.24, 28.72], [-0.0, 6.55, 27.34], [-2.26, 3.47, 27.54], [-2.37, 5.37, 29.15], [-4.82, 5.71, 49.41], [-6.49, 8.33, 47.32], [-5.79, 4.34, 48.22], [-8.18, 5.95, 48.01], [-5.58, 7.06, 48.08], [1.41, 2.14, 48.08], [0.28, 0.43, 47.06], [-6.8, 5.44, 47.07], [-5.57, 9.63, 46.74], [4.16, 5.89, 45.93], [-2.95, 10.91, 45.93], [-7.25, 7.27, 46.01], [-5.19, 5.2, 45.98], [-4.73, 10.82, 45.81], [-3.91, 7.01, 45.66], [-1.55, 10.34, 44.42], [-7.03, 7.57, 44.24], [-2.8, 8.57, 44.23], [-5.05, 10.37, 44.14], [1.78, 2.6, 44.08], [-5.26, 7.58, 44.08], [-4.33, 9.01, 43.12], [-6.58, 10.59, 43.13], [-7.8, 6.48, 43.12], [-3.31, 10.34, 42.16], [3.74, 5.35, 42.16], [-5.87, 9.22, 42.07], [-3.43, 7.69, 42.02], [-3.87, 12.04, 41.99], [-4.67, 5.92, 41.85], [-2.32, 9.24, 40.58], [-6.22, 8.71, 40.43], [-5.78, 4.37, 40.4], [-8.21, 5.9, 40.35], [-5.66, 7.02, 40.27], [1.39, 2.03, 40.27], [-8.93, 7.27, 39.3], [-6.68, 5.68, 39.3], [-5.46, 9.8, 39.3], [4.14, 5.94, 38.34], [-2.9, 10.93, 38.34], [-7.39, 7.05, 38.25], [-5.13, 5.26, 38.2], [-4.69, 10.88, 38.17], [-3.89, 7.04, 38.02], [-1.55, 10.36, 36.76], [-7.04, 7.56, 36.61], [-2.78, 8.59, 36.58], [-5.04, 10.37, 36.53], [1.79, 2.61, 36.44], [-5.25, 7.61, 36.44], [-4.33, 9.01, 35.48], [-6.58, 10.59, 35.48], [-7.8, 6.48, 35.48], [-3.3, 10.32, 34.57], [3.77, 5.38, 34.41], [-5.85, 9.27, 34.46], [-3.41, 7.68, 34.39], [-3.84, 12.01, 34.37], [-4.61, 5.9, 34.31], [-2.31, 9.25, 33.01], [-6.29, 8.69, 32.9], [-5.76, 4.38, 32.76], [-3.49, 12.08, 32.58], [-5.74, 7.05, 32.84], [-8.03, 8.55, 32.56], [0.35, 0.74, 31.32], [-6.47, 5.83, 31.75], [-5.6, 9.79, 31.68], [4.05, 5.92, 30.84], [-3.27, 10.59, 30.21], [-7.4, 6.92, 30.6], [-5.17, 5.36, 30.57], [-4.49, 11.13, 31.33], [-2.57, 8.8, 29.37], [-0.12, 2.39, 49.41], [-1.79, 5.01, 47.32], [-1.09, 1.01, 48.22], [-3.48, 2.63, 48.01], [-0.88, 3.74, 48.08], [-3.29, 5.46, 48.08], [-4.42, 3.76, 47.06], [-2.1, 2.12, 47.07], [-0.87, 6.31, 46.74], [-0.54, 9.21, 45.93], [1.75, 7.59, 45.93], [-2.55, 3.94, 46.01], [-0.49, 1.88, 45.98], [-0.03, 7.5, 45.81], [0.79, 3.69, 45.66], [3.15, 7.01, 44.42], [-2.34, 4.25, 44.24], [1.9, 5.25, 44.23], [-0.35, 7.05, 44.14], [-2.92, 5.92, 44.08], [-0.56, 4.25, 44.08], [0.37, 5.68, 43.12], [-1.88, 7.27, 43.13], [-3.11, 3.16, 43.12], [1.39, 7.02, 42.16], [-0.96, 8.68, 42.16], [-1.17, 5.9, 42.07], [1.27, 4.37, 42.02], [0.83, 8.71, 41.99], [0.03, 2.6, 41.85], [2.38, 5.92, 40.58], [-1.52, 5.39, 40.43], [-1.08, 1.05, 40.4], [-3.52, 2.58, 40.35], [-0.96, 3.7, 40.27], [-3.31, 5.35, 40.27], [-4.23, 3.95, 39.3], [-1.98, 2.36, 39.3], [-0.76, 6.48, 39.3], [-0.55, 9.26, 38.34], [1.79, 7.61, 38.34], [-2.7, 3.73, 38.25], [-0.44, 1.94, 38.2], [0.01, 7.56, 38.17], [0.8, 3.71, 38.02], [3.15, 7.04, 36.76], [-2.34, 4.24, 36.61], [1.91, 5.26, 36.58], [-0.35, 7.05, 36.53], [-2.9, 5.94, 36.44], [-0.56, 4.28, 36.44], [0.37, 5.68, 35.48], [-1.88, 7.27, 35.48], [-3.11, 3.16, 35.48], [1.41, 7.06, 34.53], [-0.96, 8.67, 34.54], [-1.14, 5.92, 34.4], [1.28, 4.37, 34.35], [0.8, 8.73, 34.37], [-0.04, 2.63, 34.06], [2.4, 6.01, 32.9], [-1.53, 5.42, 32.76], [-1.09, 1.18, 32.48], [0.89, 9.04, 32.61], [-0.98, 3.75, 32.52], [-3.3, 5.32, 32.69], [-4.28, 4.14, 31.6], [-1.74, 2.5, 31.25], [-0.79, 6.56, 31.61], [-0.71, 9.21, 30.59], [1.76, 7.86, 30.41], [-2.81, 3.83, 30.55], [-0.17, 2.2, 30.26], [0.26, 7.91, 31.33], [2.32, 5.82, 28.85]], "relaxed_positions_A": [[-7.05, 5.43, 6.59], [-4.7, 9.73, 7.63], [-4.7, 6.52, 7.94], [-2.35, 10.11, 7.65], [-2.35, 8.06, 9.11], [-2.35, 11.34, 9.62], [-4.7, 6.69, 11.02], [-4.7, 9.92, 11.08], [-2.35, 6.62, 11.01], [-7.05, 4.98, 12.66], [-2.35, 8.3, 12.66], [-4.7, 9.96, 14.32], [-4.7, 6.64, 14.32], [-2.35, 9.96, 14.32], [-2.35, 8.3, 15.98], [-7.05, 4.98, 15.98], [-4.7, 6.64, 17.64], [-4.7, 9.96, 17.64], [-2.35, 6.64, 17.64], [-7.05, 4.98, 19.3], [-2.35, 8.3, 19.3], [-4.7, 9.96, 20.97], [-4.7, 6.64, 20.97], [-2.35, 9.96, 20.97], [-2.35, 8.3, 22.63], [-7.05, 4.98, 22.63], [-4.66, 7.0, 24.31], [-4.77, 10.0, 24.17], [-2.33, 6.68, 24.31], [-6.37, 4.83, 25.85], [-2.02, 8.18, 26.08], [-4.72, 10.14, 27.15], [-4.71, 7.04, 27.33], [-2.29, 10.02, 27.68], [-6.78, 5.5, 28.98], [2.34, 5.43, 6.59], [-0.0, 3.08, 7.63], [-4.7, 13.17, 7.94], [2.34, 3.47, 7.65], [-7.05, 8.06, 9.11], [2.35, 4.7, 9.62], [-0.0, 0.04, 11.02], [-0.01, 3.27, 11.08], [-7.05, 6.62, 11.01], [2.35, 4.98, 12.66], [-7.05, 8.3, 12.66], [0.0, 3.32, 14.32], [0.0, 0.0, 14.32], [2.35, 3.32, 14.32], [-7.05, 8.3, 15.98], [2.35, 4.98, 15.98], [0.0, 0.0, 17.64], [0.0, 3.32, 17.64], [-7.05, 6.64, 17.64], [2.35, 4.98, 19.3], [-7.05, 8.3, 19.3], [0.0, 3.32, 20.97], [0.0, 0.0, 20.97], [2.35, 3.32, 20.97], [-7.05, 8.3, 22.63], [2.35, 4.98, 22.63], [-4.72, 13.08, 24.36], [-0.04, 3.28, 24.19], [-7.01, 6.6, 24.42], [1.94, 4.82, 25.78], [-7.24, 8.16, 26.16], [-0.3, 3.12, 28.25], [4.53, 6.52, 27.34], [2.34, 3.52, 27.88], [-7.06, 9.05, 30.01], [-2.35, 5.43, 6.59], [-0.0, 9.73, 7.63], [-0.01, 6.52, 7.94], [-2.35, 3.47, 7.65], [2.35, 8.06, 9.11], [-2.35, 4.7, 9.62], [-0.0, 6.69, 11.02], [-0.01, 9.92, 11.08], [2.35, 6.62, 11.01], [-2.35, 4.98, 12.66], [-2.35, 1.66, 12.66], [0.0, 9.96, 14.32], [0.0, 6.64, 14.32], [-2.35, 3.32, 14.32], [-2.35, 1.66, 15.98], [-2.35, 4.98, 15.98], [0.0, 6.64, 17.64], [-4.7, 3.32, 17.64], [2.35, 6.64, 17.64], [-2.35, 4.98, 19.3], [-2.35, 1.66, 19.3], [-4.7, 3.32, 20.97], [0.0, 6.64, 20.97], [-2.35, 3.32, 20.97], [-2.35, 1.66, 22.63], [-2.35, 4.98, 22.63], [-0.01, 6.69, 24.09], [0.03, 9.86, 24.11], [2.3, 6.6, 24.3], [-2.36, 4.83, 25.83], [2.31, 8.28, 25.97], [0.9, 8.93, 28.86], [0.04, 6.48, 27.4], [-2.41, 3.47, 27.61], [-2.99, 5.34, 29.09], [-4.81, 5.67, 49.51], [-6.48, 8.29, 47.42], [-5.77, 4.29, 48.33], [-8.16, 5.91, 48.11], [-5.56, 7.02, 48.18], [1.42, 2.1, 48.18], [0.3, 0.39, 47.16], [-6.78, 5.4, 47.17], [-5.56, 9.59, 46.84], [4.17, 5.85, 46.03], [-2.93, 10.87, 46.03], [-7.24, 7.22, 46.11], [-5.17, 5.16, 46.08], [-4.71, 10.78, 45.91], [-3.89, 6.97, 45.76], [-1.54, 10.29, 44.52], [-7.02, 7.53, 44.35], [-2.78, 8.53, 44.33], [-5.03, 10.33, 44.25], [1.79, 2.56, 44.18], [-5.24, 7.53, 44.18], [-4.31, 8.96, 43.22], [-6.57, 10.55, 43.23], [-7.79, 6.43, 43.23], [-3.29, 10.3, 42.26], [3.75, 5.31, 42.26], [-5.85, 9.18, 42.18], [-3.41, 7.65, 42.13], [-3.86, 11.99, 42.1], [-4.65, 5.88, 41.95], [-2.3, 9.2, 40.68], [-6.2, 8.67, 40.53], [-5.76, 4.33, 40.5], [-8.2, 5.86, 40.45], [-5.64, 6.98, 40.37], [1.4, 1.99, 40.37], [-8.92, 7.23, 39.4], [-6.66, 5.64, 39.41], [-5.44, 9.76, 39.4], [4.16, 5.89, 38.44], [-2.89, 10.88, 38.44], [-7.38, 7.01, 38.35], [-5.12, 5.22, 38.3], [-4.68, 10.84, 38.27], [-3.88, 6.99, 38.13], [-1.53, 10.32, 36.86], [-7.03, 7.52, 36.71], [-2.77, 8.54, 36.68], [-5.03, 10.33, 36.63], [1.81, 2.57, 36.54], [-5.24, 7.56, 36.55], [-4.31, 8.96, 35.58], [-6.57, 10.55, 35.58], [-7.79, 6.43, 35.58], [-3.26, 10.28, 34.7], [3.78, 5.34, 34.53], [-5.82, 9.22, 34.55], [-3.4, 7.65, 34.48], [-3.83, 11.96, 34.47], [-4.58, 5.84, 34.34], [-2.27, 9.23, 33.1], [-6.24, 8.66, 32.97], [-5.73, 4.36, 32.82], [-3.45, 12.01, 32.71], [-5.68, 7.0, 32.89], [-7.98, 8.53, 32.67], [0.36, 0.73, 31.42], [-6.44, 5.78, 31.8], [-5.58, 9.77, 31.75], [4.08, 5.88, 30.99], [-3.18, 10.6, 30.4], [-7.4, 6.9, 30.7], [-5.14, 5.3, 30.57], [-4.46, 11.11, 31.45], [-2.53, 8.82, 29.38], [-0.11, 2.35, 49.51], [-1.78, 4.97, 47.42], [-1.08, 0.97, 48.33], [-3.46, 2.59, 48.11], [-0.86, 3.7, 48.18], [-3.28, 5.42, 48.18], [-4.4, 3.71, 47.16], [-2.09, 2.07, 47.17], [-0.86, 6.27, 46.84], [-0.52, 9.17, 46.03], [1.77, 7.55, 46.03], [-2.54, 3.9, 46.11], [-0.47, 1.83, 46.08], [-0.01, 7.46, 45.91], [0.81, 3.65, 45.76], [3.16, 6.97, 44.52], [-2.32, 4.2, 44.35], [1.91, 5.21, 44.33], [-0.34, 7.01, 44.25], [-2.91, 5.88, 44.18], [-0.54, 4.21, 44.18], [0.38, 5.64, 43.22], [-1.87, 7.23, 43.23], [-3.09, 3.11, 43.23], [1.4, 6.98, 42.26], [-0.95, 8.63, 42.26], [-1.15, 5.86, 42.18], [1.28, 4.33, 42.13], [0.84, 8.67, 42.1], [0.05, 2.56, 41.95], [2.39, 5.88, 40.68], [-1.51, 5.35, 40.53], [-1.06, 1.0, 40.5], [-3.5, 2.54, 40.45], [-0.95, 3.65, 40.37], [-3.29, 5.31, 40.37], [-4.22, 3.91, 39.4], [-1.96, 2.32, 39.41], [-0.74, 6.44, 39.4], [-0.54, 9.22, 38.44], [1.81, 7.56, 38.44], [-2.68, 3.69, 38.35], [-0.42, 1.9, 38.3], [0.02, 7.52, 38.27], [0.82, 3.67, 38.13], [3.17, 6.99, 36.86], [-2.33, 4.2, 36.71], [1.93, 5.22, 36.68], [-0.33, 7.01, 36.63], [-2.89, 5.89, 36.54], [-0.54, 4.24, 36.55], [0.38, 5.64, 35.58], [-1.87, 7.23, 35.58], [-3.09, 3.11, 35.58], [1.42, 7.01, 34.62], [-0.97, 8.65, 34.68], [-1.15, 5.86, 34.54], [1.3, 4.33, 34.45], [0.82, 8.67, 34.48], [0.01, 2.6, 34.15], [2.42, 5.98, 32.93], [-1.52, 5.38, 32.88], [-1.05, 1.14, 32.65], [0.86, 9.07, 32.75], [-1.0, 3.7, 32.64], [-3.29, 5.27, 32.77], [-4.27, 4.06, 31.64], [-1.72, 2.46, 31.36], [-0.74, 6.58, 31.89], [-0.61, 9.18, 30.64], [1.81, 7.74, 30.69], [-2.78, 3.75, 30.63], [-0.16, 2.16, 30.38], [0.27, 7.9, 31.49], [2.4, 5.62, 28.83]], "largest_force_eV_per_A": 0.069}, "notes_on_the_results": {"warnings": ["Ca₃PN's bare levels, and so the dipole, are those of its partly filled plane, and may be far from a real surface's. So may the line-up, where the crystals hardly bond.", "The joined cell has rearranged, moving an atom of Ca in Ca₃PN by 6.2 Å and an atom of Bi in Bi₂Al₄O₉ by 1.8 Å, and another search could end elsewhere.", "The crystals have begun to react or mix, and the values include that. These atoms have lost at least half of their shortest bonds to their own crystal, and are bonded to the other: 1 Ca of Ca₃PN (from N to O), 1 O of Bi₂Al₄O₉ (from Al to Ca) and 1 Bi of Bi₂Al₄O₉ (from O to N)."]}, "run_times": ["structure search with the learned potential PET-MAD and D3 (255 atoms): 1,101 s on 16 vCPUs (AMD EPYC).", "r²SCAN+rVV10 potentials and edges of a bulk crystal in our DFT code, 2 runs (5 to 30 atoms): 4 to 7 s each on 16 vCPUs (AMD EPYC).", "HSE06 band edges of a bulk crystal in our DFT code (5 atoms): 7 s on 16 vCPUs (AMD EPYC).", "HSE06 band edges of a bulk crystal in our DFT code (30 atoms): 16 s on 60 vCPUs (AMD EPYC).", "r²SCAN+rVV10 relaxation of a slab in our DFT code, 3 runs (105 to 255 atoms): 111 to 1,365 s each on 16 vCPUs (AMD EPYC, Intel Xeon).", "r²SCAN+rVV10 single point of a slab in our DFT code, 3 runs (105 to 255 atoms): 66 to 503 s each on 16 vCPUs (AMD EPYC)."]}